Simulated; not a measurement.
{"reaction": "MoO2Cl2 + SiCl3 → MoO2Cl + SiCl4", "what": "Abstraction in the gas: SiCl3 takes Cl from Mo.", "about": "One reaction of two uncharged molecules in the gas. The first is a precursor for atomic layer or chemical vapour deposition, a fragment of one or the product of its earlier exchanges, and the other a co-reactant, etchant, by-product or radical that it may meet. Such reactions run where doses overlap, and are only analogues of those on a surface. The reaction was listed by rule, so the same pair may react faster in another way, and its molecules may never have been made. Each is taken as a monomer, though some, such as BH3 and many of Al's, dimerise. Formulas show which atoms are joined, and no multiple bonds.", "method": {"program": "PySCF 2.15.1, in Gaussian basis sets with density fitting. Elements beyond Kr have scalar-relativistic core potentials, and lighter ones no relativity.", "search": "The learned potential OrbMol-v2 searched each molecule's shapes, conformers and spins. It sought the path from random guesses with the bonds half made, and by drawing the free molecules together, and followed each saddle down on both sides. Isomers of one complex are taken to interconvert freely.", "structures": "The lowest few forms of each molecule and the lowest path's saddles were relaxed in ωB97X-D3(BJ), in def2-TZVP with def2-SVP on C and H. So were that path's intermediates, and the reactants' complex and the deepest one where the potential binds them by over 34 kJ/mol, in one whole spin. That functional also gave the harmonic vibrations (by finite differences), the dipoles, the Mayer bond orders and the Hirshfeld charges, whose free atoms are spherical, spin-restricted Hartree–Fock ones.", "energies": "Single points on those structures in def2-TZVPD, with no counterpoise correction. ωB97M-V is the main method, and each molecule has the spin that is lowest in it. Open shells are unrestricted, and so is a singlet saddle, pair's complex or molecule with a partly filled d shell, where ωB97X-D3(BJ) finds that lower. Those states were tested for stability only in that functional, from which the others start. The d⁰ molecules of Cr, Ru and Os were tested too, unless a doubt says otherwise, but are taken as open shells only where all four functionals prefer that by 8 kJ/mol or more, since exact exchange favours it. Other singlet molecules are restricted and untested. r²SCAN has no exact exchange, and usually puts barriers too low. Spin–orbit coupling is left out, but for the levels of free O, OH and halogen atoms, which are from separate first-order PBE0 runs in our DFT code.", "CCSD(T)": "On restricted Hartree–Fock orbitals with a frozen core, in def2-TZVPP, plus MP2's change on going to def2-QZVPP. It isn't extrapolated to a complete basis. Transition metals' outer s and p shells, and the d shells of Ga to Br and In to I, are correlated in these valence bases with no counterpoise correction, which overbinds their saddles and complexes (by up to 26 kJ/mol, or 39%, in a few tests in MP2).", "thermal_terms": "Ideal gases at 1 bar, of rigid rotors with unscaled harmonic vibrations, each in one conformer. The entropy of modes under about 100 cm⁻¹ is damped by Grimme's formula. All the methods share these terms.", "rates": "Transition-state theory from the free reactants over each saddle, with Eckart's tunnelling. That is in series with their meeting, as hard spheres 5 Å across, and with the products' parting, by detailed balance with such a meeting (or for a single product, with its falling apart at kT/h). They're forward rates, in the limit of high pressure, with any complex in a steady state. An error of 10 kJ/mol changes one eightfold at 300 °C. The shared entropies' error can be tenfold too, and isn't in the spread."}, "known_errors": ["Against measurements on small molecules, ωB97M-V missed three of our five marks. Its reaction enthalpies are off by 7 kJ/mol on average (8%) in 27 cases with no transition metal, which passed, and by 20 (24%) in 14 with one, which missed. Its 16 rates of abstraction are off threefold on average, which passed. Its 12 other rates are off twentyfold, and their changes between like cases by 106%, which missed. The worst are its only two of transition metals: Ti(NMe2)4 with NH3 is ten million times too slow, for no known reason, and Fe(CO)4 with H2, which changes spin, 20,000 times too fast. Its 20 activation energies are off by 7 kJ/mol (42%), which missed. In that order CCSD(T), which lacks that Ti case, is off by 6%, 16%, elevenfold, eightfold and 21%. Four more cases have no calculated rate. Nearly all the rates are of silanes and germanes, and none is of Mo, W, Ru, Rh or Ir, nor of an exchange between centres, a silylation, an addition to an oxo or a transfer of O.", "In 47 random cases with a rate, most of them small, a separate search from other random starts gave one over ten times higher in 1 (2%), by 300,000 times, and over ten times lower in 2.", "DFT refines only the potential's lowest saddle for a stage, unless that fails. "], "molecules": {"MoO2Cl2": {"spin": "singlet", "reacting_bonds": ["Mo–Cl 2.24 Å, order 1.00"], "charges_e": ["Mo +0.89"], "dipole_D": 1.02, "symmetry_number": 2}, "SiCl3": {"spin": "doublet", "dipole_D": 0.59, "symmetry_number": 3}, "MoO2Cl": {"spin": "doublet", "charges_e": ["Mo +0.86"], "dipole_D": 2.02, "symmetry_number": 1}, "SiCl4": {"spin": "singlet", "reacting_bonds": ["Si–Cl 2.02 Å, order 1.25"], "charges_e": ["Si +0.34"], "dipole_D": 0.01, "symmetry_number": 12}}, "reaction_enthalpy_at_298_K_kJ_mol": {"ωB97M-V": -64.5, "PW6B95-D3(BJ)": -40.3, "PBE0-D3(BJ)": -34.6, "r²SCAN-D4": -14.6, "CCSD(T)": -49.1, "range": "49.9 kJ/mol, 123% of their mean size", "signs": "agree"}, "of_which_zero_point_kJ_mol": -0.1, "reaction_entropy_at_298_K_J_mol_K": -4.9, "ωB97M-V_reaction_free_energy_at_1_bar_kJ_mol": {"100 °C": -62.6, "200 °C": -62.0, "300 °C": -61.4, "400 °C": -60.7}, "paths": [{"whole_spin": "doublet", "tries": 264, "path": "The lowest found. A lower one may exist.", "stages": [{"saddle_between": "the reactants' complex and the products' complex, by descents in DFT", "imaginary_mode_cm-1": "72i", "enthalpy_over_the_free_reactants_at_298_K_kJ_mol": {"ωB97M-V": -9.2, "PW6B95-D3(BJ)": -11.0, "PBE0-D3(BJ)": -9.7, "r²SCAN-D4": -0.9, "CCSD(T)": -3.9, "range": "10.1 kJ/mol, of values near zero", "signs": "too near zero to tell"}, "of_which_zero_point_kJ_mol": 2.4, "entropy_at_298_K_J_mol_K": -181.0, "parting": ["Mo–Cl 2.37 Å, order 0.72"], "forming": ["Si–Cl 2.50 Å, order 0.46"], "other_bonds_between_the_two": ["Mo–Si 2.75 Å, order 0.46"], "charge_on_the_first_reactants_atoms_e": -0.11, "spin_on_them": 0.65, "structure_Å": "Mo 0.00 0.00 0.00; Cl -1.97 1.07 0.78; Cl -0.29 0.89 -2.07; O 1.45 0.53 0.63; O -0.03 -1.66 -0.10; Cl 0.67 -1.49 3.09; Si -0.88 -0.27 2.59; Cl -2.57 -1.34 2.86; Cl -0.74 1.35 3.76"}], "lowest_complexes_found": [{"what": "the products' complex", "enthalpy_over_the_free_reactants_at_298_K_kJ_mol": {"ωB97M-V": -93.8, "PW6B95-D3(BJ)": -70.0, "PBE0-D3(BJ)": -63.8, "r²SCAN-D4": -36.2, "range": "57.6 kJ/mol, 87% of their mean size", "signs": "agree"}, "entropy_at_298_K_J_mol_K": -154.2, "parting": ["Mo–Cl 2.53 Å, order 0.41"], "forming": ["Si–Cl 2.10 Å, order 0.97"], "charge_on_the_first_reactants_atoms_e": -0.28, "spin_on_them": 0.97}, {"what": "the reactants' complex", "enthalpy_over_the_free_reactants_at_298_K_kJ_mol": {"ωB97M-V": -10.4, "PW6B95-D3(BJ)": -14.4, "PBE0-D3(BJ)": -12.3, "r²SCAN-D4": -10.1, "range": "4.3 kJ/mol, 36% of their mean size", "signs": "agree"}, "entropy_at_298_K_J_mol_K": -146.5, "parting": ["Mo–Cl 2.24 Å, order 1.03"], "forming": ["Si–Cl 4.42 Å, order 0.00"], "charge_on_the_first_reactants_atoms_e": -0.01, "spin_on_them": 0.03}]}], "rates": {"°C": [100, 200, 300, 400], "log10_rate_constant_cm3_per_molecule_and_s": {"ωB97M-V": [-14.7, -14.8, -14.9, -15.0], "PW6B95-D3(BJ)": [-14.4, -14.7, -14.8, -14.8], "PBE0-D3(BJ)": [-14.6, -14.8, -14.9, -14.9], "r²SCAN-D4": [-15.8, -15.8, -15.7, -15.6], "CCSD(T)": [-15.4, -15.4, -15.4, -15.4], "range": [1.4, 1.1, 0.9, 0.8]}, "ωB97M-V_log10_chance_per_collision": [-5.1, -5.3, -5.4, -5.5], "ωB97M-V_limited_at_300_°C_by": "a saddle", "ωB97M-V_tunnelling_factor_at_the_highest_saddle": [1.0, 1.0, 1.0, 1.0]}, "doubts": ["Some of these results are doubtful; see the notes after them."], "notes_on_the_results": {"doubts": ["Its highest saddle lies below the free reactants in electronic energy, where transition-state theory overstates the rate. No barrier was sought on the way into the complex before it."]}, "run_times": ["search over shapes, conformers and spins, with the learned potential OrbMol-v2, 4 runs (4 to 5 atoms): 10 to 24 s each on 4 vCPUs (AMD EPYC, Intel Xeon).", "ωB97X-D3(BJ) relaxations and vibrations, and single points in four functionals, in PySCF, 2 runs (5 atoms): 105 to 182 s each on 8 vCPUs (AMD EPYC, Intel Xeon).", "ωB97X-D3(BJ) relaxations and vibrations, and single points in four functionals, in PySCF (4 atoms): 217 s on 4 vCPUs (AMD EPYC).", "ωB97X-D3(BJ) relaxations and vibrations, and single points in four functionals, in PySCF (4 atoms): 399 s on 16 vCPUs (AMD EPYC).", "search for a reaction's path, with the learned potential OrbMol-v2, 2 runs (9 atoms): 224 to 410 s each on 16 vCPUs (AMD EPYC).", "ωB97X-D3(BJ) saddle search and vibrations, and single points in four functionals, in PySCF (9 atoms): 5,198 s on 16 vCPUs (AMD EPYC).", "ωB97X-D3(BJ) relaxation of a complex, its vibrations, and single points in four functionals, in PySCF, 2 runs (9 atoms): 1,765 to 2,043 s each on 16 vCPUs (AMD EPYC).", "CCSD(T) in a triple-zeta basis, and MP2 in that and a quadruple-zeta one, in PySCF (9 atoms): 16,673 s on 32 vCPUs (AMD EPYC).", "CCSD(T) in a triple-zeta basis, and MP2 in that and a quadruple-zeta one, in PySCF, 4 runs (4 to 5 atoms): 164 to 399 s each on 8 vCPUs (AMD EPYC, Intel Xeon)."]}